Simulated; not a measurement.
{"formula": "Nb6O", "space_group": "C2/m", "property": "plasma frequency and Fermi velocity", "method": {"name": "r²SCAN", "program": "The DFT code and BoltzTraP2 26.3.1", "known_error": "In our tests on 28 metals, its plasma frequencies missed the measured ones by 13% in the median and were mostly too high, most of all in the magnets Fe and FeSn, at 1.7 and 2.6 times the measured."}, "notes": ["BoltzTraP2 interpolated the bands from 530 irreducible k-points. The sums over the Fermi surface are at 300 K, without spin–orbit coupling. The plasma frequency is Drude's, unscreened. All electrons are taken to have one mean free path λ, which isn't calculated. Correlations that make electrons heavier are left out."], "values": {"plasma_frequency_eV": 3.76, "rms_fermi_velocity_1e5_m_per_s": 3.78, "resistivity_times_mean_free_path_1e-16_ohm_m2": 14.5, "lowest_plasma_frequency_eV": 3.2, "highest_plasma_frequency_eV": 4.49, "resistivity_times_mean_free_path_along_best_axis_1e-16_ohm_m2": 10.4, "resistivity_times_mean_free_path_along_worst_axis_1e-16_ohm_m2": 18.6}, "structure": {"cell": {"a": 4.896, "b": 9.68, "c": 4.883, "beta": 96.1}, "sites": [["Nb", "4i", 0.2865, 0, 0.7164], ["Nb", "8j", 0.2416, 0.1653, 0.2432], ["O", "2a", 0, 0, 0]], "relaxed_in": "r²SCAN", "starting_structure": "a guess, made by putting other elements into another crystal's structure, and relaxing or resizing it with learned potentials"}, "ground_state": {"method": "r²SCAN", "program": "dft", "energy_above_hull_meV_per_atom": 12, "magnetic_order": "none"}, "notes_on_the_results": {"notes": ["The plasma frequency is 4.49 eV at 3° from [101], 3.47 along b and 3.20 at 3° from [10−1], with a root mean square of 3.76. On their own k-mesh, these sums have 0.62 states per eV and atom at the Fermi level.", "The resistivity times λ is 10.4 × 10⁻¹⁶ Ω m² at 2° from [101], 17.5 along b and 18.6 at 2° from [10−1], with a harmonic mean of 14.5."]}, "run_times": {"this_property": ["r²SCAN single point with band energies, 3 runs (7 atoms, 384 k-points): from 9 s (bands at 530 k-points) to 13 s (bands at 320 k-points) on 16 vCPUs (AMD EPYC), summing to 32 s.", "BoltzTraP2, band interpolation and Boltzmann transport, 2 runs (7 atoms, 6 bands): 5 s (215 irreducible k-points) and 5 s (530 irreducible k-points) on 4 vCPUs (Intel Xeon).", "Together these used 9.2 vCPU-minutes."]}}